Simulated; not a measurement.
{"series": "Adsorption of SiH4 on NHx-ended nitrides, beyond DFT", "what_changes": "the nitride", "about": "These values are gathered from the members' own records, and the series may have further members that aren't given here. A pair of members is compared in the methods that have both. The methods disagree on it if two put it in opposite orders, each by more than any stated margin, and it's otherwise too close to tell if one is within that margin. Signs are counted likewise. A percentage is null where the mean size is within the margin. Agreement between methods doesn't show that they're right.", "quantities": [{"quantity": "adsorption energy, in eV", "methods_and_checks": ["Plane-wave PAW DFT, with one adsorbate in a periodic slab's cell. A learned potential proposed the poses, r²SCAN+rVV10 relaxed the best, and the other functionals took its lowest structure, which they relaxed again on metals and left as it was elsewhere, so another form may be lower in them. Each value is for the lowest structure found in which the adsorbate stays whole, counted from the clean slab and the free adsorbate, and is negative for binding. A member that reacted in every start, or in effect in its lowest structure, is missing. Reactions weren't searched for and no barrier was calculated, so a member with no remark on a lower product may be only metastable too. Members can also differ in their cell, as each one's coverage shows, and unlike surfaces in their slab's thickness and in how fully they're ended. The methods beyond DFT are single points on r²SCAN+rVV10's structures. The RPA takes the whole slab and PBEsol's orbitals, and rSE adds renormalised single excitations. A CCSD(T)-corrected value is RPA+rSE's on the slab, or failing that r²SCAN+rVV10's, plus CCSD(T)'s difference from it on a capped cluster."], "members": [{"member": "AlN(0001), with NH₂ on three in four of the top Al atoms and NH₃ on the rest", "note": "1.0 per nm²; no bond to the surface; in r²SCAN+rVV10 its class is unchecked against measurements; in RPA+rSE its class is unchecked against measurements", "RPA+rSE": -0.2, "RPA": -0.14, "r²SCAN+rVV10": -0.23, "rev-vdW-DF2": -0.2, "RPBE-D3": -0.23, "HSE06-D3": -0.27, "ωB97M-V": -0.26}, {"member": "β-Si₃N₄(0001) with 6.0 NH₂ and 6.0 NH per nm²", "note": "0.7 per nm²; no bond to the surface; in r²SCAN+rVV10 its class is unchecked against measurements; in CCSD(T) its class is unchecked against measurements", "CCSD(T)-corrected": -0.2, "RPA+rSE": -0.22, "RPA": -0.13, "r²SCAN+rVV10": -0.23, "rev-vdW-DF2": -0.18, "RPBE-D3": -0.23, "HSE06-D3": -0.29, "ωB97M-V": -0.27}, {"member": "TiN(111), with a full layer of NH in the places of the next N", "note": "1.1 per nm²; no bond to the surface; in r²SCAN+rVV10 its class is unchecked against measurements; in RPA its class is unchecked against measurements", "RPA": -0.16, "r²SCAN+rVV10": -0.21, "rev-vdW-DF2": -0.2, "vdW-DF2": -0.21}, {"member": "GaN(0001), with NH₂ on three in four of the top Ga atoms and NH₃ on the rest", "note": "1.0 per nm²; no bond to the surface; in r²SCAN+rVV10 its class is unchecked against measurements; in RPA+rSE its class is unchecked against measurements", "RPA+rSE": -0.2, "RPA": -0.14, "r²SCAN+rVV10": -0.23, "rev-vdW-DF2": -0.19, "RPBE-D3": -0.21, "HSE06-D3": -0.26, "ωB97M-V": -0.25}, {"member": "θ-TaN(0001), with a full layer of NH in the places of the next N", "note": "1.1 per nm²; no bond to the surface; in r²SCAN+rVV10 its class is unchecked against measurements; in RPA its class is unchecked against measurements", "RPA": -0.16, "r²SCAN+rVV10": -0.22, "rev-vdW-DF2": -0.2, "vdW-DF2": -0.22}], "agreement": {"margin": 0.05, "all methods": {"on_each_member's_sign": {"agree": 5, "disagree": 0}, "on_each_pair's_order": {"agree": 0, "disagree": 0, "too_close_to_tell": 10}}, "r²SCAN+rVV10 against RPA": {"on_each_member's_sign": {"agree": 5, "disagree": 0}, "on_each_pair's_order": {"agree": 0, "disagree": 0, "too_close_to_tell": 10}, "mean_difference": -0.078, "mean_absolute_difference_as_percent_of_the_mean_size": 53.4, "mean_absolute_difference_in_changes_between_members_as_percent_of_their_mean_size": null}, "rev-vdW-DF2 against RPA": {"on_each_member's_sign": {"agree": 5, "disagree": 0}, "on_each_pair's_order": {"agree": 0, "disagree": 0, "too_close_to_tell": 10}, "mean_difference": -0.048, "mean_absolute_difference_as_percent_of_the_mean_size": 32.9, "mean_absolute_difference_in_changes_between_members_as_percent_of_their_mean_size": null}, "RPA+rSE against RPA": {"on_each_member's_sign": {"agree": 3, "disagree": 0}, "on_each_pair's_order": {"agree": 0, "disagree": 0, "too_close_to_tell": 3}, "mean_difference": -0.07, "mean_absolute_difference_as_percent_of_the_mean_size": 51.2, "mean_absolute_difference_in_changes_between_members_as_percent_of_their_mean_size": null}, "RPBE-D3 against RPA": {"on_each_member's_sign": {"agree": 3, "disagree": 0}, "on_each_pair's_order": {"agree": 0, "disagree": 0, "too_close_to_tell": 3}, "mean_difference": -0.0867, "mean_absolute_difference_as_percent_of_the_mean_size": 63.4, "mean_absolute_difference_in_changes_between_members_as_percent_of_their_mean_size": null}, "HSE06-D3 against RPA": {"on_each_member's_sign": {"agree": 3, "disagree": 0}, "on_each_pair's_order": {"agree": 0, "disagree": 0, "too_close_to_tell": 3}, "mean_difference": -0.137, "mean_absolute_difference_as_percent_of_the_mean_size": 100.0, "mean_absolute_difference_in_changes_between_members_as_percent_of_their_mean_size": null}, "ωB97M-V against RPA": {"on_each_member's_sign": {"agree": 3, "disagree": 0}, "on_each_pair's_order": {"agree": 0, "disagree": 0, "too_close_to_tell": 3}, "mean_difference": -0.123, "mean_absolute_difference_as_percent_of_the_mean_size": 90.2, "mean_absolute_difference_in_changes_between_members_as_percent_of_their_mean_size": null}, "vdW-DF2 against RPA": {"on_each_member's_sign": {"agree": 2, "disagree": 0}, "on_each_pair's_order": {"agree": 0, "disagree": 0, "too_close_to_tell": 1}, "mean_difference": -0.055, "mean_absolute_difference_as_percent_of_the_mean_size": 34.4, "mean_absolute_difference_in_changes_between_members_as_percent_of_their_mean_size": null}}}]}